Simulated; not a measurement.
{"formula": "Ra2CaRuO6", "space_group": "Fm-3m", "property": "orbital make-up of the electronic states", "method": {"name": "r²SCAN, with Löwdin's projections of the states", "program": "our DFT code", "known_error": "In our tests on 61 crystals, our DFT code and VASP agreed within 0.05 eV on a centre and 1 point on a share nine times in ten, but another choice of orbitals often changes a share by 10 to 60% of itself, and typically moves a centre by 0.1 eV, or by 0.3 for an early metal's d and 0.7 for a metal's p."}, "notes": ["Our DFT code projects the states on free atoms' orbitals, made orthogonal by Löwdin's method, and our own script averages over energy, so counts and shares are approximate.", "A shell's centre is the mean energy of the middle 80% of its filled states, over all its element's atoms, and its marks are the means around their 10% and 90% points. Its count includes its share of the bonds, so a formally empty shell has one too.", "What a shell has below the lowest energy that is counted, as in the 2s bands of N, O and F, is left out, so its count can be short.", "Energies are from the Fermi level, and states are counted down to −12 eV. A shell may have gaps between its marks, so its centre is a mean and needn't be a level. Weight in a distant band can pull a mark far out, and the centre too.", "Densities of states are of both spins, and are converged to about 5%, except beside narrow peaks and in dips. Those at the Fermi level are averaged over about 0.1 eV, so beside a steep edge they take in its tail.", "The rest of the states lies in shells that aren't named, such as most elements' outer s, or in no orbital, as between the atoms. Most metals' empty p shells aren't projected on, so their neighbours' counts and shares take in part of that weight.", "The empty d shells of Ra and Ca are projected on for the shares, and not for the counts.", "The d shells of Ra and Ca are wide enough to take in part of the neighbours' states, so their weight at the Fermi level can be too high.", "The values leave out spin–orbit coupling.", "The remaining notes are on the crystal's structure and ground state.", "Nearly all the compounds of Ra from which the hull is built are copies of like elements' compounds, so a missing competing phase is likelier than usual.", "Without a U, r²SCAN can turn an insulating oxide or halide with moments into a metal.", "The magnetic orders were compared without spin–orbit coupling, which is strong on Ru, and can change which is lowest.", "r²SCAN can give a metal moments that are too large, or that the real one lacks, and can choose the wrong order."], "caution": "The crystal's structure or ground state is in some doubt; see the notes after the results.", "structure": {"cell": {"a": 8.439}, "sites": [["Ra", "8c", 0.25, 0.25, 0.25], ["Ca", "4a", 0, 0, 0], ["Ru", "4b", 0.5, 0.5, 0.5], ["O", "24e", 0.2721, 0, 0]], "relaxed_in": "r²SCAN", "starting_structure": "a guess, made by putting other elements into another crystal's structure, with its cell estimated from like compounds, by learned potentials and a fit to DFT's volumes"}, "values": {"filled_shells": {"Ru 4d": {"electrons_per_atom": 5.4, "centre_eV": -4.76, "lower_mark_eV": -5.8, "upper_mark_eV": -0.7}, "O 2p": {"electrons_per_atom": 5.1, "centre_eV": -2.5, "lower_mark_eV": -5.2, "upper_mark_eV": -1.0}}, "states_at_the_fermi_level_per_eV_per_atom": 0.54, "mean_states_per_eV_per_atom_in_ranges_from_the_fermi_level": {"−1.5 to 0 eV": 0.64, "−0.3 to 0 eV": 0.54, "0 to 0.3 eV": 0.33, "0 to 1.5 eV": 0.27}, "shares_at_the_fermi_level_percent": {"O 2p": 53, "Ru 4d": 38, "Ra 6d": 4, "Ca 3d": 1, "the rest": 4}, "states_at_the_fermi_level_per_eV_per_atom_of_its_element": {"Ra 6d": 0.099, "Ca 3d": 0.059, "Ru 4d": 2.06, "O 2p": 0.47}}, "ground_state": {"method": "r²SCAN", "program": "our DFT code", "energy_above_hull_meV_per_atom": 0, "magnetic_order": "antiferromagnetic"}, "notes_on_the_results": {"notes": ["Within 1.5 eV of the Fermi level the density of states, per eV and atom and averaged over about 0.1 eV, is highest (1.46) at −1.45 eV. It stays above half of that from −2.33 to −0.98 eV, which reaches beyond those 1.5 eV. Unaveraged, it is under 0.002, as in a gap or a very light band, from about +0.18 to +0.78 eV.", "The remaining notes are on the crystal's structure and ground state.", "The Ru ions lie on a symmetry axis and, by a rough count from the net moment, may have their d level partly filled. Uniform strains that split it led to no clearly lower state, but no run started from a Jahn–Teller distortion that alternates from ion to ion. So r²SCAN could have missed a gap that needs such a distortion, or an order of the orbitals or charges.", "In its magnetic order, a distortion strains the crystal by up to 0.2%, which is averaged out in the structure that is given."]}, "run_times": {"this_property": ["Our DFT code, r²SCAN single point with density of states, 2 runs (20 atoms, 7×7×7 k-mesh, 13×13×13 k-mesh for the density of states, spin-polarised): 99 s to 3.2 min each on 16 vCPUs.", "Of these, the runs added for the analysis of the shells (methods run: r²SCAN) used 26 vCPU-minutes.", "Of these, the runs added for the analysis of the Fermi level (methods run: r²SCAN) used 51 vCPU-minutes.", "A calculation may also rest on runs that weren't added for it."]}}